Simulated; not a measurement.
{"series": "The 180° wall on (11-20), the Y wall, in LiNbO₃, on its own relaxed lattice, with a defect at (0.625, 0.875, 0.25) of the non-polar parent's rhombohedral cell, in a supercell of 220 sites", "what_changes": "the defect", "about": "These values are gathered from the members' own records, and the series may have further members that aren't given here. A pair of members is compared in the methods that have both. The methods disagree on it if two put it in opposite orders, each by more than any stated margin, and it's otherwise too close to tell if one is within that margin. Signs are counted likewise. A percentage is null where the mean size is within the margin. Agreement between methods doesn't show that they're right.", "quantities": [{"quantity": "the defect's binding energy to the wall, in eV", "methods_and_checks": ["Plane-wave PAW DFT at 0 K in the DFT code. The structures are r²SCAN+rVV10's, and the other methods are single points on those, scaled to their own lattices. No measured binding energy was found. In cells of 1.5 to 2.25 times the area, those of 54 cases in wurtzites changed on average by 7% of their mean size (one more took another form), three in PbTiO₃ by 27% and nine in HfO₂ by 23%."], "members": [{"member": "F in place of O, with a charge of +1", "r²SCAN+rVV10": 0.218, "r²SCAN": 0.213, "PBEsol": 0.177, "LDA": 0.179, "HSE06": 0.207}, {"member": "N in place of O, with a charge of −1", "note": "By symmetry the defect's site is alike in both domains, so the 0.03 eV between them comes from the cell's size, the walls' potential or a missed form.", "r²SCAN+rVV10": -0.005, "r²SCAN": -0.007, "PBEsol": -0.013, "LDA": -0.008, "HSE06": -0.003}, {"member": "a proton bound to O, with a charge of +1", "r²SCAN+rVV10": 0.114, "r²SCAN": 0.108, "PBEsol": 0.088, "LDA": 0.09, "HSE06": 0.105}, {"member": "a vacancy of O, with a charge of +2", "r²SCAN+rVV10": 0.204, "r²SCAN": 0.189, "PBEsol": 0.147, "LDA": 0.156, "HSE06": 0.174}], "agreement": {"margin": 0.02, "all methods": {"on_each_member's_sign": {"agree": 3, "disagree": 0, "too_close_to_tell": 1}, "on_each_pair's_order": {"agree": 5, "disagree": 0, "too_close_to_tell": 1}}, "r²SCAN against r²SCAN+rVV10": {"on_each_member's_sign": {"agree": 3, "disagree": 0, "too_close_to_tell": 1}, "on_each_pair's_order": {"agree": 5, "disagree": 0, "too_close_to_tell": 1}, "mean_difference": -0.007, "mean_absolute_difference_as_percent_of_the_mean_size": 5.2, "mean_absolute_difference_in_changes_between_members_as_percent_of_their_mean_size": 5.3}, "PBEsol against r²SCAN+rVV10": {"on_each_member's_sign": {"agree": 3, "disagree": 0, "too_close_to_tell": 1}, "on_each_pair's_order": {"agree": 5, "disagree": 0, "too_close_to_tell": 1}, "mean_difference": -0.033, "mean_absolute_difference_as_percent_of_the_mean_size": 24.4, "mean_absolute_difference_in_changes_between_members_as_percent_of_their_mean_size": 21.3}, "LDA against r²SCAN+rVV10": {"on_each_member's_sign": {"agree": 3, "disagree": 0, "too_close_to_tell": 1}, "on_each_pair's_order": {"agree": 5, "disagree": 0, "too_close_to_tell": 1}, "mean_difference": -0.0285, "mean_absolute_difference_as_percent_of_the_mean_size": 21.1, "mean_absolute_difference_in_changes_between_members_as_percent_of_their_mean_size": 19.8}, "HSE06 against r²SCAN+rVV10": {"on_each_member's_sign": {"agree": 3, "disagree": 0, "too_close_to_tell": 1}, "on_each_pair's_order": {"agree": 5, "disagree": 0, "too_close_to_tell": 1}, "mean_difference": -0.012, "mean_absolute_difference_as_percent_of_the_mean_size": 9.6, "mean_absolute_difference_in_changes_between_members_as_percent_of_their_mean_size": 12.9}}}, {"quantity": "the barrier of the step through the defect, as the mean of its two directions, less the clean wall's, in eV", "methods_and_checks": ["Plane-wave PAW DFT at 0 K in the DFT code. The structures are r²SCAN+rVV10's, and the other methods are single points on those, scaled to their own lattices. These barriers are for a periodic cell, and none has been checked against a measurement. In AlN eight defects' effects on one changed by 100% of their mean size, on average, in a cell of twice the area."], "members": [{"member": "F in place of O, with a charge of +1", "r²SCAN+rVV10": -0.023, "r²SCAN": -0.038, "PBEsol": -0.021, "HSE06": -0.06}, {"member": "N in place of O, with a charge of −1", "note": "By symmetry the defect's site is alike in both domains, so the 0.03 eV between them comes from the cell's size, the walls' potential or a missed form.", "r²SCAN+rVV10": -0.019, "r²SCAN": -0.035, "PBEsol": -0.006, "HSE06": -0.058}, {"member": "a proton bound to O, with a charge of +1", "r²SCAN+rVV10": 0.026, "r²SCAN": 0.023, "PBEsol": 0.033, "HSE06": 0.018}, {"member": "a vacancy of O, with a charge of +2", "r²SCAN+rVV10": 0.02, "r²SCAN": 0.016, "PBEsol": 0.025, "HSE06": 0.008}], "agreement": {"margin": 0.02, "all methods": {"on_each_member's_sign": {"agree": 1, "disagree": 0, "too_close_to_tell": 3}, "on_each_pair's_order": {"agree": 4, "disagree": 0, "too_close_to_tell": 2}}, "r²SCAN against r²SCAN+rVV10": {"on_each_member's_sign": {"agree": 2, "disagree": 0, "too_close_to_tell": 2}, "on_each_pair's_order": {"agree": 4, "disagree": 0, "too_close_to_tell": 2}, "mean_difference": -0.0095, "mean_absolute_difference_as_percent_of_the_mean_size": 43.2, "mean_absolute_difference_in_changes_between_members_as_percent_of_their_mean_size": 26.9}, "PBEsol against r²SCAN+rVV10": {"on_each_member's_sign": {"agree": 2, "disagree": 0, "too_close_to_tell": 2}, "on_each_pair's_order": {"agree": 4, "disagree": 0, "too_close_to_tell": 2}, "mean_difference": 0.00675, "mean_absolute_difference_as_percent_of_the_mean_size": 30.7, "mean_absolute_difference_in_changes_between_members_as_percent_of_their_mean_size": 18.8}, "HSE06 against r²SCAN+rVV10": {"on_each_member's_sign": {"agree": 1, "disagree": 0, "too_close_to_tell": 3}, "on_each_pair's_order": {"agree": 4, "disagree": 0, "too_close_to_tell": 2}, "mean_difference": -0.024, "mean_absolute_difference_as_percent_of_the_mean_size": 109.1, "mean_absolute_difference_in_changes_between_members_as_percent_of_their_mean_size": 63.4}}}, {"quantity": "the highest climb to pass the defect, in the harder direction, less the clean wall's barrier, in eV", "methods_and_checks": ["Plane-wave PAW DFT at 0 K in the DFT code. The structures are r²SCAN+rVV10's, and the other methods are single points on those, scaled to their own lattices. These barriers are for a periodic cell, and none has been checked against a measurement. In AlN eight defects' effects on one changed by 100% of their mean size, on average, in a cell of twice the area."], "members": [{"member": "F in place of O, with a charge of +1", "r²SCAN+rVV10": 0.237, "r²SCAN": 0.233, "PBEsol": 0.192, "HSE06": 0.227}, {"member": "N in place of O, with a charge of −1", "note": "By symmetry the defect's site is alike in both domains, so the 0.03 eV between them comes from the cell's size, the walls' potential or a missed form.", "r²SCAN+rVV10": 0.042, "r²SCAN": 0.034, "PBEsol": 0.047, "HSE06": 0.034}, {"member": "a proton bound to O, with a charge of +1", "r²SCAN+rVV10": 0.273, "r²SCAN": 0.255, "PBEsol": 0.32, "HSE06": 0.248}, {"member": "a vacancy of O, with a charge of +2", "r²SCAN+rVV10": 0.224, "r²SCAN": 0.214, "PBEsol": 0.17, "HSE06": 0.206}], "agreement": {"margin": 0.02, "all methods": {"on_each_member's_sign": {"agree": 4, "disagree": 0}, "on_each_pair's_order": {"agree": 5, "disagree": 0, "too_close_to_tell": 1}}, "r²SCAN against r²SCAN+rVV10": {"on_each_member's_sign": {"agree": 4, "disagree": 0}, "on_each_pair's_order": {"agree": 5, "disagree": 0, "too_close_to_tell": 1}, "mean_difference": -0.01, "mean_absolute_difference_as_percent_of_the_mean_size": 5.2, "mean_absolute_difference_in_changes_between_members_as_percent_of_their_mean_size": 6.2}, "PBEsol against r²SCAN+rVV10": {"on_each_member's_sign": {"agree": 4, "disagree": 0}, "on_each_pair's_order": {"agree": 5, "disagree": 0, "too_close_to_tell": 1}, "mean_difference": -0.0117, "mean_absolute_difference_as_percent_of_the_mean_size": 19.5, "mean_absolute_difference_in_changes_between_members_as_percent_of_their_mean_size": 50.0}, "HSE06 against r²SCAN+rVV10": {"on_each_member's_sign": {"agree": 4, "disagree": 0}, "on_each_pair's_order": {"agree": 5, "disagree": 0, "too_close_to_tell": 1}, "mean_difference": -0.0153, "mean_absolute_difference_as_percent_of_the_mean_size": 7.9, "mean_absolute_difference_in_changes_between_members_as_percent_of_their_mean_size": 8.4}}}]}